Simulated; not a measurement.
{"formula": "BaPtAl", "space_group": "Pnma", "property": "orbital make-up of the electronic states", "method": {"name": "r²SCAN, with Löwdin's projections of the states", "program": "our DFT code", "known_error": "In our tests on 61 crystals, our DFT code and VASP agreed within 0.05 eV on a centre and 1 point on a share nine times in ten, but another choice of orbitals often changes a share by 10 to 60% of itself, and typically moves a centre by 0.1 eV, or by 0.3 for an early metal's d and 0.7 for a metal's p."}, "notes": ["Our DFT code projects the states on free atoms' orbitals, made orthogonal by Löwdin's method, and our own script averages over energy, so counts and shares are approximate.", "A shell's centre is the mean energy of the middle 80% of its filled states, over all its element's atoms, and its marks are the means around their 10% and 90% points. Its count includes its share of the bonds, so a formally empty shell has one too.", "Energies are from the Fermi level, and states are counted down to −12 eV, or −17 for Ba 5p and Al 3p. A shell may have gaps between its marks, so its centre is a mean and needn't be a level. Weight in a distant band can pull a mark far out, and the centre too.", "Densities of states are of both spins, and are converged to about 5%, except beside narrow peaks and in dips. Those at the Fermi level are averaged over about 0.1 eV, so beside a steep edge they take in its tail.", "The rest of the states lies in shells that aren't named, such as most elements' outer s, or in no orbital, as between the atoms. Most metals' empty p shells aren't projected on, so their neighbours' counts and shares take in part of that weight.", "The empty d shell of Ba is projected on for the shares, and not for the counts.", "The d shell of Ba is wide enough to take in part of the neighbours' states, so its weight at the Fermi level can be too high.", "These states are calculated without spin–orbit coupling, which would split Ba 5p and Pt 5d."], "caution": "The crystal's structure or ground state is in some doubt; see the notes after the results.", "structure": {"cell": {"a": 7.685, "b": 4.227, "c": 10.06}, "sites": [["Ba", "4c", 0.0333, 0.25, 0.1836], ["Pt", "4c", 0.3016, 0.25, 0.9209], ["Al", "4c", 0.1205, 0.25, 0.5321]], "relaxed_in": "r²SCAN", "starting_structure": "a guess, made by putting other elements into a known structure and scaling its cell"}, "values": {"filled_shells": {"Ba 5p": {"electrons_per_atom": 6.0, "centre_eV": -13.75, "lower_mark_eV": -14.0, "upper_mark_eV": -13.4}, "Pt 5d": {"electrons_per_atom": 9.3, "centre_eV": -3.41, "lower_mark_eV": -4.6, "upper_mark_eV": -2.6}, "Al 3p": {"electrons_per_atom": 2.2, "centre_eV": -3.09, "lower_mark_eV": -7.3, "upper_mark_eV": -0.2}}, "states_at_the_fermi_level_per_eV_per_atom": 0.61, "mean_states_per_eV_per_atom_in_ranges_from_the_fermi_level": {"−1.5 to 0 eV": 0.45, "−0.3 to 0 eV": 0.68, "0 to 0.3 eV": 0.52, "0 to 1.5 eV": 0.57}, "shares_at_the_fermi_level_percent": {"Al 3p": 39, "Ba 5d": 31, "Pt 5d": 13, "the rest": 16}, "states_at_the_fermi_level_per_eV_per_atom_of_its_element": {"Ba 5d": 0.57, "Pt 5d": 0.25, "Al 3p": 0.72}}, "ground_state": {"method": "r²SCAN", "program": "our DFT code", "energy_above_hull_meV_per_atom": 87, "magnetic_order": "none"}, "notes_on_the_results": {"notes": ["Within 1.5 eV of the Fermi level the density of states, per eV and atom and averaged over about 0.1 eV, is highest (0.73) at +0.70 eV. Within 1.5 eV of the Fermi level it is lowest (0.30) at −1.20 eV.", "The remaining notes are on the crystal's structure and ground state.", "The crystal's relaxation moved far from the starting structure.", "The crystal lies 87 meV per atom above another structure of this formula, one built by analogy with a form of BaPtGa, in space group P2_13."]}, "run_times": {"this_property": ["Our DFT code, r²SCAN single point with density of states, 2 runs (12 atoms, 180 k-points, 1,008-point k-mesh for the density of states): 65 to 69 s each on 16 vCPUs (Intel Xeon).", "Of these, the runs added for the analysis of the shells (methods run: r²SCAN) used 18 vCPU-minutes.", "Of these, the runs added for the analysis of the Fermi level (methods run: r²SCAN) used 17 vCPU-minutes.", "A calculation may also rest on runs that weren't added for it."]}}